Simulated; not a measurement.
{"material": "P-3m1 ZrSe₂(0001) on P6₃/mmc MoS₂(0001)", "family": "junctions of semiconductors and insulators", "design": {"substrate": "MoS2", "film": "ZrSe2", "fit": 1}, "method": "One abrupt interface between two stoichiometric slabs in vacuum, at 0 K, with the film strained to the substrate. Indices are on the axes of each space group's standard setting. Each crystal was relaxed beforehand in r²SCAN+rVV10 in VASP. The learned potential PET-MAD ranked its faces and endings, and with D3 chose the arrangement, and but for magnetic metals and some other magnets set the film's thinning and inner displacements and each slab's far face, which DFT holds as they are. r²SCAN+rVV10 in our DFT code (PAW, 480 eV, dipole correction) relaxed up to 6 Å on each side of the interface, and the same atoms of each slab alone, for up to three pairs of endings. The values are those of the pair with the highest work of separation less the cost of its two cuts, which is the potential's less what the bare slabs gain in DFT. Band edges are those of the unstrained bulk crystals in HSE06, plus any spin–orbit shift from r²SCAN in VASP, lined up by the atoms' potentials in each slab's middle, and followed to the interface along any field there.", "check_against_measurements": {"summary": "The valence offsets were compared with published measurements on 103 pairs, whatever face was measured, and the conduction offsets on 40, many of them derived from measured gaps. They were 0.91 and 0.93 eV off (root mean square). Half of the valence offsets were within 0.38 eV, but 19 missed by over 1 eV, and the worst by 3.9 eV. Sorted afterwards, those with a face that is said to be made neutral by a partly filled plane, or with a warning of a field, did no better than predicting no change, and those with a gap of over 6 eV were about 1.2 eV off. The work and the dipole are unchecked. About a fifth of the library was added after this comparison: most of its magnets, ordered alloys and semimetals, every crystal of over 24 atoms, and those with Pr, Nd or a noble gas.", "properties": {"valence offset": {"bar": "missed, with a mean error in a change of 0.92 eV, against a bar of 0.35 and 1.76 for predicting no change", "least_change_taken_as_resolved": "0.95 eV"}, "conduction offset": {"bar": "missed, with a mean error in a change of 0.70 eV, against a bar of 0.35 and 1.42 for predicting no change", "least_change_taken_as_resolved": "0.95 eV"}}}, "warnings": ["Nothing tests how far the two crystals would react in time, or whether this interface could be grown. Other faces, endings or oxygen contents can give very different values."], "substrate": {"formula": "MoS2", "space_group": "P6_3/mmc", "lattice_lengths_A": [3.175, 3.175, 12.402], "face": "(0001)", "cells_in_the_ending": 1, "outer_planes_before_relaxing": "S, Mo at 1.6 Å", "on_the_relaxed_bare_face": "each element's outermost atom lies at a depth of 0.0 Å for S and 1.6 Å for Mo", "hse06_gap_eV": 1.45, "r2scan_rvv10_gap_without_spin_orbit_coupling_eV": 1.01, "spin_orbit_coupling_included": true, "bare_ionisation_energy_eV": 5.73, "bare_electron_affinity_eV": 4.29}, "film": {"formula": "ZrSe2", "space_group": "P-3m1", "lattice_lengths_A": [3.796, 3.796, 6.192], "face": "(0001)", "cells_in_the_ending": 1, "outer_planes_before_relaxing": "Se, Zr at 1.6 Å", "on_the_relaxed_bare_face": "each element's outermost atom lies at a depth of 0.0 Å for Se and 1.6 Å for Zr", "note": "The lattice lengths are the unstrained crystal's, and the bare levels the strained film's.", "hse06_gap_eV": 0.85, "r2scan_rvv10_gap_without_spin_orbit_coupling_eV": 0.6, "spin_orbit_coupling_included": true, "bare_ionisation_energy_eV": 5.79, "bare_electron_affinity_eV": 4.95}, "fit": "3 cells of ZrSe₂(0001) on 4 of MoS₂(0001), with [01-10] along [11-20], in 34.9 Å² and 84 atoms; the film is strained by −3.4% and −3.4% in the plane and +3.4% along its normal", "values": {"valence_offset_eV": 0.01, "conduction_offset_eV": -0.59, "work_of_separation_J_per_m2": 0.3, "shortest_distance_across_A": 3.41, "interface_dipole_eV": 0.07, "alignment": "between types I and II, as the two valence edges are nearly level"}, "standard_errors": {}, "definitions": {"valence_offset_eV": "The film's valence edge less the substrate's.", "conduction_offset_eV": "The film's conduction edge less the substrate's.", "work_of_separation_J_per_m2": "The energy to part the interface into two relaxed slabs, with the film still strained.", "shortest_distance_across_A": "The shortest distance between an atom of the substrate and one of the film.", "interface_dipole_eV": "How far joining raises the film's levels against the substrate's, from where a common vacuum level puts them."}, "search": ["the learned potential PET-MAD, with D3's dispersion, relaxed 32 placings, and has a work of separation of 0.33 J/m² for this one", "MoS₂ ends, before relaxing and in one cell of its face, in S, Mo at 1.6 Å", "ZrSe₂ ends, before relaxing and in one cell of its face, in Se, Zr at 1.6 Å"], "other_endings": [], "bonding": "shortest distance across 3.41 Å (Se–S, the film's atom first); contacts within 1.17 times their covalent radii and 0.7 Å of both atoms' shortest: none", "structure": {"cell_A": [[6.35, 0.0, 0.0], [-3.175, 5.499, 0.0], [0.0, 0.0, 60.48]], "symbols": "S Mo S S Mo S S Mo S S Mo S S Mo S S Mo S S Mo S S Mo S S Mo S S Mo S S Mo S S Mo S S Mo S S Mo S S Mo S S Mo S Se Zr Se Se Zr Se Se Zr Se Se Zr Se Se Zr Se Se Zr Se Se Zr Se Se Zr Se Se Zr Se Se Zr Se Se Zr Se Se Zr Se", "substrate_atoms": 48, "positions_from_the_learned_potential_A": [[1.59, 0.92, 6.68], [-0.0, 1.83, 8.24], [1.59, 0.92, 9.8], [-0.0, 1.83, 12.85], [1.59, 0.92, 14.4], [-0.0, 1.83, 15.96], [1.59, 0.92, 19.05], [-0.0, 1.83, 20.6], [1.59, 0.92, 22.16], [0.0, 1.82, 25.19], [1.59, 0.9, 26.75], [0.01, 1.82, 28.3], [-0.0, 3.67, 6.68], [-1.59, 4.58, 8.24], [-0.0, 3.67, 9.8], [-1.59, 4.58, 12.85], [-0.0, 3.67, 14.4], [-1.59, 4.58, 15.96], [-0.0, 3.67, 19.05], [-1.59, 4.58, 20.6], [-0.0, 3.67, 22.16], [-1.59, 4.57, 25.19], [-0.0, 3.66, 26.75], [-1.59, 4.57, 28.31], [4.76, 0.92, 6.68], [3.17, 1.83, 8.24], [4.76, 0.92, 9.8], [3.17, 1.83, 12.85], [4.76, 0.92, 14.4], [3.17, 1.83, 15.96], [4.76, 0.92, 19.05], [3.17, 1.83, 20.6], [4.76, 0.92, 22.16], [3.18, 1.83, 25.19], [4.76, 0.91, 26.75], [3.18, 1.83, 28.31], [3.17, 3.67, 6.68], [1.59, 4.58, 8.24], [3.17, 3.67, 9.8], [1.59, 4.58, 12.85], [3.17, 3.67, 14.4], [1.59, 4.58, 15.96], [3.17, 3.67, 19.05], [1.59, 4.58, 20.6], [3.17, 3.67, 22.16], [1.59, 4.57, 25.19], [3.18, 3.66, 26.75], [1.58, 4.58, 28.31], [4.82, 0.52, 53.8], [0.59, 0.52, 52.17], [2.71, 4.19, 50.55], [4.83, 0.52, 47.54], [0.59, 0.52, 45.91], [2.71, 4.19, 44.28], [4.83, 0.52, 41.13], [0.59, 0.52, 39.51], [2.71, 4.19, 37.88], [4.83, 0.55, 34.86], [0.59, 0.54, 33.23], [2.71, 4.21, 31.62], [1.65, 2.36, 53.8], [3.76, 2.35, 52.17], [2.71, 0.52, 50.55], [1.65, 2.36, 47.54], [3.77, 2.36, 45.91], [2.71, 0.52, 44.28], [1.65, 2.36, 41.13], [3.77, 2.36, 39.51], [2.71, 0.52, 37.88], [1.65, 2.38, 34.86], [3.76, 2.37, 33.25], [2.71, 0.54, 31.62], [-1.53, 4.19, 53.8], [0.59, 4.18, 52.17], [-0.47, 2.36, 50.55], [-1.52, 4.19, 47.54], [0.59, 4.19, 45.91], [-0.47, 2.35, 44.28], [-1.52, 4.19, 41.13], [0.59, 4.19, 39.51], [-0.47, 2.35, 37.88], [-1.53, 4.22, 34.86], [0.59, 4.21, 33.25], [-0.48, 2.39, 31.63]], "relaxed_positions_A": [[1.59, 0.92, 6.68], [-0.0, 1.83, 8.24], [1.59, 0.92, 9.8], [0.0, 1.83, 12.85], [1.59, 0.92, 14.4], [0.0, 1.83, 15.96], [1.59, 0.92, 19.05], [0.0, 1.83, 20.6], [1.59, 0.92, 22.16], [0.0, 1.82, 25.19], [1.59, 0.9, 26.75], [0.01, 1.82, 28.3], [-0.0, 3.67, 6.68], [-1.59, 4.58, 8.24], [-0.0, 3.67, 9.8], [-1.59, 4.58, 12.85], [0.0, 3.67, 14.4], [-1.59, 4.58, 15.96], [0.0, 3.67, 19.05], [-1.59, 4.58, 20.6], [0.0, 3.67, 22.16], [-1.59, 4.57, 25.19], [-0.0, 3.66, 26.75], [-1.59, 4.57, 28.31], [4.76, 0.92, 6.68], [3.17, 1.83, 8.24], [4.76, 0.92, 9.8], [3.17, 1.83, 12.85], [4.76, 0.92, 14.4], [3.17, 1.83, 15.96], [4.76, 0.92, 19.05], [3.17, 1.83, 20.6], [4.76, 0.92, 22.16], [3.18, 1.83, 25.19], [4.76, 0.91, 26.75], [3.18, 1.83, 28.31], [3.17, 3.67, 6.68], [1.59, 4.58, 8.24], [3.17, 3.67, 9.8], [1.59, 4.58, 12.85], [3.17, 3.67, 14.4], [1.59, 4.58, 15.96], [3.17, 3.67, 19.05], [1.59, 4.58, 20.6], [3.17, 3.67, 22.16], [1.59, 4.57, 25.19], [3.18, 3.66, 26.75], [1.58, 4.58, 28.31], [4.82, 0.52, 53.8], [0.59, 0.52, 52.17], [2.71, 4.19, 50.55], [4.83, 0.52, 47.54], [0.59, 0.52, 45.91], [2.71, 4.19, 44.28], [4.83, 0.52, 41.13], [0.59, 0.52, 39.51], [2.71, 4.19, 37.88], [4.83, 0.55, 34.86], [0.59, 0.54, 33.23], [2.71, 4.21, 31.62], [1.65, 2.36, 53.8], [3.76, 2.35, 52.17], [2.71, 0.52, 50.55], [1.65, 2.36, 47.54], [3.77, 2.36, 45.91], [2.71, 0.52, 44.28], [1.65, 2.36, 41.13], [3.77, 2.36, 39.51], [2.71, 0.52, 37.88], [1.65, 2.38, 34.86], [3.76, 2.37, 33.25], [2.71, 0.54, 31.62], [-1.53, 4.19, 53.8], [0.59, 4.18, 52.17], [-0.47, 2.36, 50.55], [-1.52, 4.19, 47.54], [0.59, 4.19, 45.91], [-0.47, 2.35, 44.28], [-1.52, 4.19, 41.13], [0.59, 4.19, 39.51], [-0.47, 2.35, 37.88], [-1.53, 4.22, 34.86], [0.59, 4.21, 33.25], [-0.48, 2.39, 31.63]], "largest_force_eV_per_A": 0.069}, "notes_on_the_results": {"warnings": ["In the slab of ZrSe₂, the elements' potentials have shifted from the bulk's by amounts that differ by 0.36 eV, and their mean places its edges."]}, "run_times": ["structure search with the learned potential PET-MAD and D3 (84 atoms): 94 s on 16 vCPUs (AMD EPYC).", "r²SCAN+rVV10 potentials and edges of a bulk crystal in our DFT code, 2 runs (3 to 6 atoms): 5 to 6 s each on 16 vCPUs (AMD EPYC, Intel Xeon).", "HSE06 band edges of a bulk crystal in our DFT code, 2 runs (3 to 6 atoms): 6 to 7 s each on 16 vCPUs (AMD EPYC).", "r²SCAN+rVV10 relaxation of a slab in our DFT code, 3 runs (36 to 84 atoms): 24 to 124 s each on 16 vCPUs (AMD EPYC).", "r²SCAN+rVV10 single point of a slab in our DFT code, 3 runs (36 to 84 atoms): 25 to 129 s each on 16 vCPUs (AMD EPYC, Intel Xeon)."]}